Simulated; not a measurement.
{"formula": "Fr3Au4", "space_group": "Cmcm", "property": "plasma frequency and Fermi velocity", "method": {"name": "r²SCAN", "program": "The DFT code and BoltzTraP2 26.3.1", "known_error": "In our tests on 28 metals, its plasma frequencies missed the measured ones by 13% in the median and were mostly too high, most of all in the magnets Fe and FeSn, at 1.7 and 2.6 times the measured."}, "notes": ["BoltzTraP2 interpolated the bands from 10443 irreducible k-points. The sums over the Fermi surface are at 300 K, without spin–orbit coupling. The plasma frequency is Drude's, unscreened. All electrons are taken to have one mean free path λ, which isn't calculated. Correlations that make electrons heavier are left out.", "The remaining notes are on the crystal's structure and ground state.", "Rough estimates, from structures that learned potentials relaxed, put some other structures of this formula higher, and DFT didn't calculate them.", "Nearly all the compounds of Fr from which the hull is built are copies of like elements' compounds, so a missing competing phase is likelier than usual."], "caution": "Some of these results are doubtful; see the notes after them.", "structure": {"cell": {"a": 5.193, "b": 12.592, "c": 15.069}, "sites": [["Fr", "4c", 0, 0.0492, 0.25], ["Fr", "8f", 0, 0.2587, 0.605], ["Au", "4a", 0, 0, 0], ["Au", "4c", 0, 0.374, 0.25], ["Au", "8f", 0, 0.4471, 0.0792]], "relaxed_in": "r²SCAN", "starting_structure": "a guess, made by putting other elements into another crystal's structure, with its cell estimated from like compounds, by learned potentials and a fit to DFT's volumes"}, "values": {"plasma_frequency_eV": 2.91, "rms_fermi_velocity_1e5_m_per_s": 7.84, "resistivity_times_mean_free_path_1e-16_ohm_m2": 47.0, "lowest_plasma_frequency_eV": 1.37, "highest_plasma_frequency_eV": 4.27, "resistivity_times_mean_free_path_along_best_axis_1e-16_ohm_m2": 23.4, "resistivity_times_mean_free_path_along_worst_axis_1e-16_ohm_m2": 148}, "ground_state": {"method": "r²SCAN", "program": "dft", "energy_above_hull_meV_per_atom": 11, "magnetic_order": "none"}, "notes_on_the_results": {"notes": ["The plasma frequency is 4.27 eV along c, 2.31 along a and 1.37 along b, with a root mean square of 2.91. On their own k-mesh, these sums have 0.19 states per eV and atom at the Fermi level.", "The resistivity times λ is 23.4 × 10⁻¹⁶ Ω m² along c, 69.8 along a and 148 along b, with a harmonic mean of 47.0.", "These figures aren't quite converged: between the two densest k-meshes that were used, the lowest, the middle and the highest plasma frequency differ by 0.00, 0.02 and 0.22 eV, and their root mean square by 4%."]}, "run_times": {"this_property": ["r²SCAN single point with band energies, 30 runs (14 atoms, 96 k-points): from 49 s (bands at 40 k-points) to 12 min (bands at 592 k-points) on 16 vCPUs (Intel Xeon), summing to 2.6 h.", "BoltzTraP2, band interpolation and Boltzmann transport, 5 runs (14 atoms, 5 bands): from 2 s (40 irreducible k-points) to 12 s (1,340 irreducible k-points) on 4 vCPUs (AMD EPYC), summing to 22 s.", "BoltzTraP2, band interpolation and Boltzmann transport, 2 runs (14 atoms, 5 bands): 45 s (3,855 irreducible k-points) and 7.2 min (10,443 irreducible k-points) on 32 vCPUs.", "Together these used 45 vCPU-hours."]}}